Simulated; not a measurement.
{"series": "Paramagnetic In on a site of a group-IV crystal, at the charge 0, with S = 1/2", "what_changes": "the host or the site, and with them perhaps the atom that holds the spin", "about": "These values are gathered from the members' own records, and the series may have further members that aren't given here. A pair of members is compared in the methods that have both. The methods disagree on it if two put it in opposite orders, each by more than any stated margin, and it's otherwise too close to tell if one is within that margin. Signs are counted likewise. A percentage is null where the mean size is within the margin. Agreement between methods doesn't show that they're right.", "quantities": [{"quantity": "the isotropic hyperfine coupling of ¹¹⁵In, in MHz", "methods_and_checks": ["These are calculated by DFT in VASP, in HSE06, a dielectric-dependent PBE0, r²SCAN and PBEsol, all at HSE06's static structure, with no spin–orbit coupling. Even in the hybrids, a small isotropic part can be off by tens of per cent or more for that reason, as each record's tests on radicals show. Each cell has one k-point. For the same spin density a coupling goes as 1/S. Against measured couplings, HSE06's median error in size was 7% for nuclei other than transition-metal guests' own, which passed our check, and 39% for those, which missed it: d³ and d⁵ ions were too small, and the d⁷ and d⁸ ions of Co, Ni and Cu too large."], "members": [{"member": "In_C(0) in diamond", "HSE06": -364.0, "DD-PBE0": -313.0, "r²SCAN": -321.0, "PBEsol": -119.0}, {"member": "In_Si(0) in 4H-SiC", "note": "on the hexagonal site of Si", "HSE06": -305.0, "DD-PBE0": -233.0, "r²SCAN": -214.0, "PBEsol": -93.8}, {"member": "In_Si(0) in silicon", "note": "its spin is spread widely. In PBEsol this coupling differs between the one k-point and a mesh by 24% of the larger.", "HSE06": -92.2}]}, {"quantity": "the net spin in the space that is nearer to the guest than to any other atom, in electrons", "methods_and_checks": ["These are calculated by DFT in VASP, in HSE06, a dielectric-dependent PBE0, r²SCAN and PBEsol, all at HSE06's static structure, with no spin–orbit coupling. Even in the hybrids, a small isotropic part can be off by tens of per cent or more for that reason, as each record's tests on radicals show. Each cell has one k-point. For the same spin density a coupling goes as 1/S. Against measured couplings, HSE06's median error in size was 7% for nuclei other than transition-metal guests' own, which passed our check, and 39% for those, which missed it: d³ and d⁵ ions were too small, and the d⁷ and d⁸ ions of Co, Ni and Cu too large."], "members": [{"member": "In_C(0) in diamond", "HSE06": 0.077, "DD-PBE0": 0.077, "r²SCAN": 0.07, "PBEsol": 0.076}, {"member": "In_Si(0) in 4H-SiC", "note": "on the hexagonal site of Si", "HSE06": 0.044, "DD-PBE0": 0.042, "r²SCAN": 0.038, "PBEsol": 0.036}, {"member": "In_Si(0) in silicon", "note": "its spin is spread widely", "HSE06": 0.066}]}]}